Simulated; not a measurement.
{"formula": "La3IrIn5", "space_group": "P-62m", "property": "plasma frequency and Fermi velocity", "method": {"name": "r²SCAN", "program": "The DFT code and BoltzTraP2 26.3.1", "known_error": "In our tests on 28 metals, its plasma frequencies missed the measured ones by 13% in the median and were mostly too high, most of all in the magnets Fe and FeSn, at 1.7 and 2.6 times the measured."}, "notes": ["BoltzTraP2 interpolated the bands from 495 irreducible k-points. The sums over the Fermi surface are at 300 K, without spin–orbit coupling. The plasma frequency is Drude's, unscreened. All electrons are taken to have one mean free path λ, which isn't calculated. Correlations that make electrons heavier are left out."], "structure": {"cell": {"a": 7.674, "c": 4.734}, "sites": [["La", "3f", 0.3858, 0, 0], ["Ir", "1a", 0, 0, 0], ["In", "2d", "1/3", "2/3", 0.5], ["In", "3g", 0.7676, 0, 0.5]], "relaxed_in": "r²SCAN", "starting_structure": "a guess, made by putting other elements into another crystal's structure, and relaxing or resizing it with learned potentials"}, "values": {"plasma_frequency_eV": 2.48, "rms_fermi_velocity_1e5_m_per_s": 3.76, "resistivity_times_mean_free_path_1e-16_ohm_m2": 31.9, "lowest_plasma_frequency_eV": 1.86, "highest_plasma_frequency_eV": 2.73, "resistivity_times_mean_free_path_along_best_axis_1e-16_ohm_m2": 26.2, "resistivity_times_mean_free_path_along_worst_axis_1e-16_ohm_m2": 56.7}, "ground_state": {"method": "r²SCAN", "program": "dft", "energy_above_hull_meV_per_atom": 0, "magnetic_order": "none"}, "notes_on_the_results": {"notes": ["The plasma frequency is 2.73 eV in the ab plane and 1.86 along c, with a root mean square of 2.48. On their own k-mesh, these sums have 0.45 states per eV and atom at the Fermi level.", "The resistivity times λ is 26.2 × 10⁻¹⁶ Ω m² in the ab plane and 56.7 along c, with a harmonic mean of 31.9."]}, "run_times": {"this_property": ["r²SCAN single point with band energies (9 atoms, 225 k-points, bands at 42 k-points): 25 s on 4 vCPUs (AMD EPYC).", "r²SCAN single point with band energies, 6 runs (9 atoms, 225 k-points): from 13 s (bands at 96 k-points) to 36 s (bands at 320 k-points) on 16 vCPUs (AMD EPYC), summing to 2.7 min.", "BoltzTraP2, band interpolation and Boltzmann transport, 4 runs (9 atoms, 8 bands): from 2 s (42 irreducible k-points) to 4 s (495 irreducible k-points) on 4 vCPUs (AMD EPYC), summing to 12 s.", "Together these used 45 vCPU-minutes."]}}